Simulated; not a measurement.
{"material": "P4₂/mnm GeO₂(101) on R-3c Ga₂O₃(10-11)", "family": "junctions of semiconductors and insulators", "design": {"substrate": "Ga2O3 R-3c", "film": "GeO2", "fit": 1}, "method": "One abrupt interface between two stoichiometric slabs in vacuum, at 0 K, with the film strained to the substrate. Indices are on the axes of each space group's standard setting. Each crystal was relaxed beforehand in r²SCAN+rVV10 in VASP. The learned potential PET-MAD ranked its faces and endings, and with D3 chose the arrangement, and but for magnetic metals and some other magnets set the film's thinning and inner displacements and each slab's far face, which DFT holds as they are. r²SCAN+rVV10 in our DFT code (PAW, 480 eV, dipole correction) relaxed up to 6 Å on each side of the interface, and the same atoms of each slab alone, for up to three pairs of endings. The values are those of the pair with the highest work of separation less the cost of its two cuts, which is the potential's less what the bare slabs gain in DFT. Band edges are those of the unstrained bulk crystals in HSE06, plus any spin–orbit shift from r²SCAN in VASP, lined up by the atoms' potentials in each slab's middle, and followed to the interface along any field there.", "check_against_measurements": {"summary": "The valence offsets were compared with published measurements on 103 pairs, whatever face was measured, and the conduction offsets on 40, many of them derived from measured gaps. They were 0.91 and 0.93 eV off (root mean square). Half of the valence offsets were within 0.38 eV, but 19 missed by over 1 eV, and the worst by 3.9 eV. Sorted afterwards, those with a face that is said to be made neutral by a partly filled plane, or with a warning of a field, did no better than predicting no change, and those with a gap of over 6 eV were about 1.2 eV off. The work and the dipole are unchecked. About a fifth of the library was added after this comparison: most of its magnets, ordered alloys and semimetals, every crystal of over 24 atoms, and those with Pr, Nd or a noble gas.", "properties": {"valence offset": {"bar": "missed, with a mean error in a change of 0.92 eV, against a bar of 0.35 and 1.76 for predicting no change", "least_change_taken_as_resolved": "0.95 eV"}, "conduction offset": {"bar": "missed, with a mean error in a change of 0.70 eV, against a bar of 0.35 and 1.42 for predicting no change", "least_change_taken_as_resolved": "0.95 eV"}}}, "known_limit": "Our DFT code often warns that a k-mesh, which is shifted off Γ, lacks the crystal's symmetry. For 107 bulk crystals with that warning, the HSE06 gaps were within 0.1 eV of VASP's. Its effect on the slabs is untested.", "warnings": ["Nothing tests how far the two crystals would react in time, or whether this interface could be grown. Other faces, endings or oxygen contents can give very different values."], "caution": "Some of these results are doubtful; see the notes after them.", "substrate": {"formula": "Ga2O3", "space_group": "R-3c", "lattice_lengths_A": [4.985, 4.985, 13.421], "face": "(10-11)", "cells_in_the_ending": 1, "outer_planes_before_relaxing": "O, Ga at 0.4 Å, O at 0.8 Å, Ga at 1.2 Å", "on_the_relaxed_bare_face": "each element's outermost atom lies at a depth of 0.0 Å for O and 0.7 Å for Ga", "hse06_gap_eV": 4.63, "r2scan_rvv10_gap_without_spin_orbit_coupling_eV": 3.53, "spin_orbit_coupling_included": true, "bare_ionisation_energy_eV": 9.11, "bare_electron_affinity_eV": 4.48}, "film": {"formula": "GeO2", "space_group": "P4_2/mnm", "lattice_lengths_A": [4.4, 4.4, 2.875], "face": "(101)", "cells_in_the_ending": 1, "outer_planes_before_relaxing": "O₂, Ge₂ at 0.7 Å, O₂ at 1.5 Å, O₂ at 2.4 Å", "on_the_relaxed_bare_face": "each element's outermost atom lies at a depth of 0.0 Å for O and 0.8 Å for Ge", "note": "The lattice lengths are the unstrained crystal's, and the bare levels the strained film's.", "hse06_gap_eV": 3.75, "r2scan_rvv10_gap_without_spin_orbit_coupling_eV": 2.51, "spin_orbit_coupling_included": true, "bare_ionisation_energy_eV": 8.58, "bare_electron_affinity_eV": 4.83}, "fit": "2 cells of GeO₂(101) on 2 of Ga₂O₃(10-11), with [10-1] along [1-10-1], in 46.9 Å² and 186 atoms; the film is strained by +4.5% and −3.0% in the plane and −0.2% along its normal", "values": {"valence_offset_eV": 0.39, "conduction_offset_eV": -0.5, "work_of_separation_J_per_m2": 1.48, "shortest_distance_across_A": 1.84, "interface_dipole_eV": -0.14, "alignment": "straddling (type I), with the lower conduction edge in GeO₂ and the higher valence edge in GeO₂"}, "standard_errors": {}, "definitions": {"valence_offset_eV": "The film's valence edge less the substrate's.", "conduction_offset_eV": "The film's conduction edge less the substrate's.", "work_of_separation_J_per_m2": "The energy to part the interface into two relaxed slabs, with the film still strained.", "shortest_distance_across_A": "The shortest distance between an atom of the substrate and one of the film.", "interface_dipole_eV": "How far joining raises the film's levels against the substrate's, from where a common vacuum level puts them."}, "search": ["the learned potential PET-MAD, with D3's dispersion, relaxed 32 placings, and has a work of separation of 1.38 J/m² for this one", "Ga₂O₃ ends, before relaxing and in one cell of its face, in O, Ga at 0.4 Å, O at 0.8 Å, Ga at 1.2 Å", "GeO₂ ends, before relaxing and in one cell of its face, in O₂, Ge₂ at 0.7 Å, O₂ at 1.5 Å, O₂ at 2.4 Å"], "other_endings": [], "bonding": "shortest distance across 1.84 Å (O–Ga, the film's atom first); contacts within 1.17 times their covalent radii and 0.7 Å of both atoms' shortest: O–Ga 4.3 per nm² at 1.84–1.99 Å, Ge–O 4.3 per nm² at 1.90–1.92 Å", "structure": {"cell_A": [[2.493, 4.7, 0.0], [-7.478, 4.7, 0.0], [0.0, 0.0, 51.2]], "symbols": "O Ga O Ga O O Ga O Ga O O Ga O Ga O O Ga O Ga O O Ga O Ga O O Ga O Ga O O Ga O Ga O O Ga O Ga O O Ga O Ga O O Ga O Ga O O Ga O Ga O O Ga O Ga O O Ga O Ga O O Ga O Ga O O Ga O Ga O O Ga O Ga O O Ga O Ga O O Ga O Ga O O O Ge Ge O O O O Ge Ge O O O O Ge Ge O O O O Ge Ge O O O O Ge Ge O O O O Ge Ge O O O O Ge Ge O O O O Ge Ge O O O O Ge Ge O O O O Ge Ge O O O O Ge Ge O O O O Ge Ge O O O O Ge Ge O O O O Ge Ge O O O O Ge Ge O O O O Ge Ge O O", "substrate_atoms": 90, "positions_from_the_learned_potential_A": [[1.04, 4.53, 6.62], [-4.93, 8.63, 7.36], [-1.2, 2.56, 7.47], [-4.69, 5.67, 7.83], [-6.52, 5.42, 8.11], [-5.77, 7.85, 8.93], [0.03, 2.32, 9.03], [-3.9, 5.65, 9.59], [-4.99, 8.99, 10.17], [-0.74, 3.58, 10.37], [-6.7, 6.02, 10.83], [-4.98, 5.3, 11.19], [1.49, 3.94, 11.71], [0.0, 2.58, 12.08], [-4.23, 6.54, 12.46], [-0.76, 4.33, 12.9], [-4.99, 8.28, 13.27], [0.98, 2.24, 13.71], [-4.99, 5.59, 14.14], [-3.25, 4.85, 14.51], [-4.23, 7.34, 14.95], [0.0, 1.89, 15.33], [-5.97, 5.25, 15.76], [-4.99, 8.6, 16.19], [0.76, 3.16, 16.57], [-3.25, 5.65, 17.01], [-4.99, 4.91, 17.38], [-1.51, 3.56, 17.82], [0.0, 2.22, 18.25], [-5.74, 6.17, 18.62], [0.76, 3.96, 19.06], [-4.99, 7.91, 19.43], [-0.98, 1.89, 19.86], [-4.99, 5.21, 20.31], [-1.7, 4.46, 20.75], [-5.77, 6.91, 21.13], [-0.03, 1.49, 21.47], [-3.92, 4.9, 21.9], [-4.96, 8.16, 22.38], [-1.07, 2.31, 22.9], [-6.55, 5.19, 23.24], [0.42, 5.09, 23.6], [1.22, 3.35, 23.79], [0.32, 1.89, 24.4], [-4.08, 6.03, 24.96], [-3.95, 4.53, 6.62], [-2.44, 3.93, 7.36], [-3.69, 7.26, 7.47], [0.3, 5.67, 7.83], [-1.53, 5.42, 8.11], [-3.28, 3.15, 8.93], [-2.47, 7.02, 9.03], [-1.4, 0.95, 9.59], [-2.5, 4.29, 10.17], [-3.23, 8.27, 10.37], [-1.72, 6.02, 10.83], [0.01, 5.3, 11.19], [-3.5, 3.94, 11.71], [-2.49, 7.28, 12.08], [-1.74, 1.84, 12.46], [-5.74, 4.33, 12.9], [-2.49, 3.58, 13.27], [-1.51, 6.94, 13.71], [0.0, 5.59, 14.14], [1.74, 4.85, 14.51], [-1.74, 2.64, 14.95], [-2.49, 6.59, 15.33], [-0.98, 5.25, 15.76], [-2.49, 3.9, 16.19], [-4.23, 3.16, 16.57], [-0.76, 0.95, 17.01], [0.0, 4.91, 17.38], [-4.01, 8.26, 17.82], [-2.49, 6.92, 18.25], [-0.76, 6.17, 18.62], [-4.23, 3.96, 19.06], [-2.49, 3.23, 19.47], [-3.49, 6.56, 19.83], [-0.01, 5.22, 20.29], [-6.69, 4.42, 20.69], [-3.25, 2.27, 21.14], [-2.5, 6.25, 21.41], [1.06, 4.81, 21.81], [-2.45, 3.53, 22.49], [-3.34, 7.29, 22.74], [-1.45, 5.17, 23.35], [-4.76, 4.87, 23.6], [-3.73, 3.37, 23.94], [-2.34, 6.54, 24.33], [-1.21, 1.11, 25.18], [-3.46, 7.6, 44.54], [-4.1, 4.85, 44.58], [-4.44, 3.41, 43.63], [-4.41, 6.39, 43.74], [-6.05, 6.07, 43.04], [2.15, 4.13, 42.95], [-3.93, 6.36, 41.99], [-4.89, 3.89, 41.94], [-2.26, 6.75, 41.26], [-5.46, 5.63, 41.28], [-6.86, 4.74, 40.5], [-5.96, 7.32, 40.54], [-4.69, 5.07, 39.61], [-3.04, 7.13, 39.6], [-3.0, 5.35, 38.87], [-6.11, 4.18, 38.87], [-5.05, 7.97, 38.14], [-6.74, 5.91, 38.14], [-5.43, 3.68, 37.2], [-3.74, 5.74, 37.19], [-3.74, 3.95, 36.47], [-4.36, 7.47, 36.47], [-5.79, 6.56, 35.73], [-4.99, 9.2, 35.74], [-3.68, 6.97, 34.8], [-4.49, 4.33, 34.79], [-1.99, 7.24, 34.07], [-5.11, 6.06, 34.06], [-6.54, 5.16, 33.33], [-5.73, 7.79, 33.34], [-4.43, 5.56, 32.39], [-2.74, 7.63, 32.39], [-2.74, 5.83, 31.66], [-5.86, 4.66, 31.66], [-4.79, 8.46, 30.9], [-6.44, 6.38, 30.94], [-5.16, 4.14, 29.99], [-3.49, 6.23, 30.01], [-3.5, 4.49, 29.3], [-4.08, 7.92, 29.19], [-5.48, 6.96, 28.52], [-7.2, 4.92, 28.5], [-3.3, 7.41, 27.55], [-4.22, 4.81, 27.55], [-3.93, 3.05, 26.94], [-4.78, 6.53, 26.68], [-6.34, 5.74, 26.01], [-5.42, 8.13, 26.19], [0.28, 5.25, 44.54], [-0.36, 2.51, 44.58], [-0.7, 1.06, 43.63], [-0.67, 4.04, 43.74], [-2.31, 3.72, 43.04], [-1.59, 6.48, 42.95], [-0.19, 4.01, 41.99], [-1.15, 1.54, 41.94], [1.47, 4.4, 41.26], [-1.72, 3.28, 41.28], [-3.12, 2.39, 40.5], [-2.23, 4.97, 40.54], [-0.95, 2.72, 39.61], [0.7, 4.78, 39.6], [0.74, 3.0, 38.87], [-2.37, 1.83, 38.87], [-1.31, 5.62, 38.14], [-3.0, 3.56, 38.14], [-1.69, 1.33, 37.2], [-0.0, 3.39, 37.19], [-0.0, 1.6, 36.47], [-0.63, 5.12, 36.47], [-2.05, 4.21, 35.73], [-1.25, 6.85, 35.74], [0.06, 4.62, 34.8], [-0.75, 1.98, 34.79], [1.74, 4.89, 34.07], [-1.37, 3.71, 34.06], [-2.8, 2.81, 33.33], [-2.0, 5.44, 33.34], [-0.69, 3.21, 32.39], [1.0, 5.28, 32.39], [1.0, 3.48, 31.66], [-2.12, 2.31, 31.66], [-1.04, 6.12, 30.93], [-2.73, 4.05, 30.95], [-1.35, 1.76, 30.03], [0.26, 3.85, 29.97], [0.35, 1.99, 29.25], [-0.27, 5.58, 29.31], [-1.8, 4.84, 28.61], [-3.31, 2.69, 28.6], [0.31, 5.05, 27.55], [-0.49, 2.39, 27.64], [-0.43, 0.39, 26.74], [-1.11, 3.99, 27.19], [-2.35, 3.64, 26.09], [-1.59, 6.31, 26.0]], "relaxed_positions_A": [[1.04, 4.53, 6.62], [-4.93, 8.63, 7.36], [-1.2, 2.56, 7.47], [-4.69, 5.67, 7.83], [-6.52, 5.42, 8.11], [-5.77, 7.85, 8.93], [0.03, 2.32, 9.03], [-3.9, 5.65, 9.59], [-4.99, 8.99, 10.17], [-0.74, 3.58, 10.37], [-6.7, 6.02, 10.83], [-4.98, 5.3, 11.19], [1.49, 3.94, 11.71], [0.0, 2.58, 12.08], [-4.23, 6.54, 12.46], [-0.76, 4.33, 12.9], [-4.99, 8.28, 13.27], [0.98, 2.24, 13.71], [-4.99, 5.59, 14.14], [-3.25, 4.85, 14.51], [-4.23, 7.34, 14.95], [0.0, 1.89, 15.33], [-5.97, 5.25, 15.76], [-4.99, 8.6, 16.19], [0.76, 3.16, 16.57], [-3.25, 5.65, 17.01], [-4.99, 4.91, 17.38], [-1.51, 3.56, 17.82], [0.0, 2.22, 18.25], [-5.74, 6.17, 18.62], [0.76, 3.96, 19.06], [-4.99, 7.91, 19.43], [-0.98, 1.89, 19.86], [-5.0, 5.21, 20.31], [-1.7, 4.45, 20.74], [-5.78, 6.91, 21.12], [-0.04, 1.49, 21.47], [-3.92, 4.9, 21.89], [-4.97, 8.16, 22.39], [-1.07, 2.32, 22.9], [-6.56, 5.19, 23.23], [0.4, 5.08, 23.6], [1.2, 3.34, 23.79], [0.3, 1.87, 24.4], [-4.08, 6.03, 24.96], [-3.95, 4.53, 6.62], [-2.44, 3.93, 7.36], [-3.69, 7.26, 7.47], [0.3, 5.67, 7.83], [-1.53, 5.42, 8.11], [-3.28, 3.15, 8.93], [-2.47, 7.02, 9.03], [-1.4, 0.95, 9.59], [-2.5, 4.29, 10.17], [-3.23, 8.27, 10.37], [-1.72, 6.02, 10.83], [0.01, 5.3, 11.19], [-3.5, 3.94, 11.71], [-2.49, 7.28, 12.08], [-1.74, 1.84, 12.46], [-5.74, 4.33, 12.9], [-2.49, 3.58, 13.27], [-1.51, 6.94, 13.71], [0.0, 5.59, 14.14], [1.74, 4.85, 14.51], [-1.74, 2.64, 14.95], [-2.49, 6.59, 15.33], [-0.98, 5.25, 15.76], [-2.49, 3.9, 16.19], [-4.23, 3.16, 16.57], [-0.76, 0.95, 17.01], [0.0, 4.91, 17.38], [-4.01, 8.26, 17.82], [-2.49, 6.92, 18.25], [-0.76, 6.17, 18.62], [-4.23, 3.96, 19.06], [-2.49, 3.23, 19.47], [-3.49, 6.56, 19.83], [-0.01, 5.22, 20.29], [-6.7, 4.43, 20.69], [-3.25, 2.27, 21.14], [-2.5, 6.25, 21.41], [1.05, 4.81, 21.81], [-2.46, 3.53, 22.49], [-3.35, 7.29, 22.74], [-1.47, 5.18, 23.33], [-4.76, 4.87, 23.6], [-3.74, 3.37, 23.94], [-2.34, 6.55, 24.32], [-1.22, 1.09, 25.17], [-3.45, 7.6, 44.53], [-4.09, 4.86, 44.57], [-4.43, 3.41, 43.62], [-4.4, 6.39, 43.73], [-6.04, 6.07, 43.03], [2.16, 4.13, 42.94], [-3.92, 6.36, 41.97], [-4.88, 3.89, 41.93], [-2.26, 6.75, 41.25], [-5.45, 5.63, 41.27], [-6.85, 4.74, 40.49], [-5.96, 7.32, 40.53], [-4.68, 5.07, 39.6], [-3.03, 7.13, 39.59], [-2.99, 5.35, 38.86], [-6.1, 4.18, 38.86], [-5.04, 7.97, 38.13], [-6.73, 5.91, 38.13], [-5.42, 3.68, 37.19], [-3.73, 5.74, 37.18], [-3.73, 3.95, 36.46], [-4.36, 7.47, 36.45], [-5.79, 6.56, 35.72], [-4.98, 9.2, 35.73], [-3.67, 6.97, 34.78], [-4.48, 4.33, 34.78], [-1.99, 7.24, 34.05], [-5.1, 6.06, 34.05], [-6.53, 5.16, 33.32], [-5.73, 7.79, 33.33], [-4.42, 5.56, 32.38], [-2.73, 7.63, 32.38], [-2.73, 5.83, 31.65], [-5.85, 4.66, 31.65], [-4.78, 8.46, 30.89], [-6.43, 6.38, 30.93], [-5.15, 4.14, 29.97], [-3.48, 6.22, 29.99], [-3.49, 4.48, 29.29], [-4.08, 7.92, 29.17], [-5.48, 6.95, 28.51], [-7.2, 4.91, 28.49], [-3.3, 7.41, 27.54], [-4.2, 4.81, 27.53], [-3.93, 3.05, 26.93], [-4.79, 6.52, 26.67], [-6.34, 5.73, 25.99], [-5.44, 8.13, 26.18], [0.29, 5.25, 44.53], [-0.35, 2.51, 44.57], [-0.69, 1.06, 43.62], [-0.66, 4.04, 43.73], [-2.3, 3.72, 43.03], [-1.58, 6.48, 42.94], [-0.19, 4.02, 41.97], [-1.15, 1.54, 41.93], [1.48, 4.4, 41.25], [-1.71, 3.28, 41.27], [-3.11, 2.39, 40.49], [-2.22, 4.97, 40.53], [-0.94, 2.72, 39.6], [0.71, 4.78, 39.59], [0.75, 3.0, 38.86], [-2.36, 1.83, 38.86], [-1.3, 5.62, 38.13], [-2.99, 3.56, 38.13], [-1.68, 1.33, 37.19], [0.01, 3.39, 37.18], [0.01, 1.6, 36.46], [-0.62, 5.12, 36.45], [-2.05, 4.21, 35.72], [-1.24, 6.85, 35.73], [0.07, 4.62, 34.78], [-0.74, 1.98, 34.78], [1.75, 4.89, 34.05], [-1.36, 3.71, 34.05], [-2.79, 2.81, 33.32], [-1.99, 5.44, 33.33], [-0.68, 3.22, 32.38], [1.01, 5.28, 32.38], [1.01, 3.48, 31.65], [-2.11, 2.31, 31.65], [-1.03, 6.12, 30.91], [-2.73, 4.05, 30.94], [-1.35, 1.76, 30.01], [0.28, 3.84, 29.96], [0.36, 1.98, 29.24], [-0.27, 5.57, 29.3], [-1.79, 4.83, 28.59], [-3.3, 2.68, 28.58], [0.32, 5.05, 27.54], [-0.48, 2.38, 27.63], [-0.43, 0.38, 26.74], [-1.09, 3.97, 27.17], [-2.33, 3.63, 26.06], [-1.59, 6.32, 25.98]], "largest_force_eV_per_A": 0.137}, "notes_on_the_results": {"warnings": ["The crystals have begun to react or mix, and the values include that. These atoms have lost at least half of their shortest bonds to their own crystal, and are bonded to the other: 1 O of GeO₂ (from Ge to Ga)."]}, "run_times": ["structure search with the learned potential PET-MAD and D3 (186 atoms): 530 s on 16 vCPUs (Intel Xeon).", "r²SCAN+rVV10 potentials and edges of a bulk crystal in our DFT code, 2 runs (6 to 10 atoms): 4 to 5 s each on 16 vCPUs (AMD EPYC).", "HSE06 band edges of a bulk crystal in our DFT code, 2 runs (6 to 10 atoms): 5 to 7 s each on 16 vCPUs (AMD EPYC).", "r²SCAN+rVV10 relaxation of a slab in our DFT code, 3 runs (90 to 186 atoms): 101 to 666 s each on 16 vCPUs (AMD EPYC, Intel Xeon).", "r²SCAN+rVV10 single point of a slab in our DFT code, 3 runs (90 to 186 atoms): 55 to 241 s each on 16 vCPUs (AMD EPYC, Intel Xeon)."]}